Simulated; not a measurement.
{"subject": "Diffusion of Pt along the Σ5 (210)[001] symmetric tilt boundary of Rh (fcc)", "series": ["Solutes and the host's own atoms diffusing along the Σ5 (210)[001] symmetric tilt boundary of Rh (fcc), in which the moving element changes", "Diffusion of Pt along grain boundaries of Rh (fcc), in which the boundary changes", "Diffusion of Pt along the Σ5 (210)[001] symmetric tilt boundary of metals, in which the host changes"], "method": "Plane-wave PAW r²SCAN, at a cutoff of 570 eV, with no spin–orbit coupling, zero-point energy, tunnelling or entropy. The periodic cell has 150 sites and one defect, 8.5 Å from its images. Its size is fixed, as are the atoms at its second boundary, 13.1 Å away. The perfect crystal's cell has 108 sites, and meshes that are about as dense. A learned potential proposed the defect's forms and the hops between them, some of several atoms at once, within about 4.5 Å of the boundary. An optimiser of ours then relaxed on r²SCAN's forces the forms that might be lowest, and the forms and saddles of the lowest routes, aiming at 0.03 eV/Å, on 5 k-points and with a Gaussian smearing of 0.25 eV. Those runs had no spin. It passed by those of the host's hops that the potential, corrected by the case's DFT results, put about 0.3 eV or more under their route's top. Hops in which atoms pass from site to site in a ring round the cell were left out. Each relaxed hop was traced from end to end, in steps that move no atom by more than about 1 Å, so a short one may have no points but its ends and its top. No frequencies were calculated. Each energy is a single point on 25 k-points, with a search for lower electronic states, extrapolated from a smearing of 0.15 eV. There the program solves a few k-points and interpolates to the rest, and the search's trials take a coarser mesh. The other methods are such single points on r²SCAN's deciding structures, on 25 k-points, scaled to their own volume of Rh: PBEsol (360 eV, lengths × 0.9943) and RPBE (360 eV, lengths × 1.0142). Lengths, charges and moments are r²SCAN's. A route is a chain of hops that carries Pt on without end, at least partly along the named direction, and its migration barrier is its highest point over that defect's lowest form. A guest and its vacancy or extra atom travel together, within about half the cell's width, so routes on which they part are left out. Each activation energy counts from the lowest state in its own cell, so where the boundary binds the mover it can have a higher one than the crystal and still carry more. An activation energy adds the cost of forming that defect from the lowest state of Pt in the same cell, with the host's atoms taken from or given to the perfect crystal.", "known_errors": "In random cases without a gap, a second search, twice as hard and on another potential, changed the easiest direction's value by 0.03 eV on average (2% of the mean value), and by over 0.1 eV in 4 of 32, and the other direction's by 0.02 eV on average (1% of the mean value), and by over 0.1 eV in 3 of 32. In tests, mostly of metals' grain boundaries, a new search in a cell of about twice the area changed the easiest direction's value by 0.15 eV on average (8% of the mean value), and by over 0.1 eV in 7 of 12, and the other direction's by 0.13 eV on average (6% of the mean value), and by over 0.1 eV in 3 of 11. One ordered boundary or interface at 0 K isn't a real one, which is more disordered and has many routes.", "lab_check": "This sort missed its lab check, of activation energies in metals. Differences between guests in one metal were off by 0.41 eV, or 148% of their measured size. Differences between metals' self-diffusion were off by 0.50 eV, or 54% of their measured size. Most guests' measurements are of the triple product, which includes segregation, and were compared with the route's top over the guest in the perfect crystal. The median of three of our higher-energy boundaries stood for a polycrystal. Each was taken in its easiest direction, though a real polycrystal needs the harder ones too.", "clean_boundary": {"method": "r²SCAN", "crystal": "fcc", "sigma": 5, "disorientation_deg": 36.87, "energy_J_m2": 1.457, "excess_volume_A": 0.38, "work_of_separation_J_m2": 4.15, "roomiest_hole_radius_A": 2.2, "roomiest_hole_radius_in_the_bulk_A": 1.9, "repeat_in_coincidence_cells": 1, "found_by": "A search of 1,798 trials on interatomic potentials, ranked by the learned PET-MAD, varied the grains' slide, the boundary's number of atoms and its repeat, at the crystal's composition. r²SCAN relaxed the lowest candidates, and this is the lowest of those that ended soundly, or the simplest that ties with it."}, "in_the_perfect_crystal": [{"defect": "Pt on a site", "searched": {"PET-MAD": {"starts": 5, "forms": 1}, "r²SCAN": {"forms": 1}}, "forms": [{"form": "A", "Pt": {"neighbours_A": {"Rh": [2.71, 2.71, 2.71, 2.71, 2.71, 2.71, 2.71, 2.71, 2.71, 2.71, 2.71, 2.71]}, "next_atom_beyond_those_A": 3.8, "Voronoi_volume_A3": 14.0, "from_the_nearest_Rh_site_A": 0.0, "Bader_charge_e": -0.32}, "over_the_lowest_form_eV": {"r²SCAN": 0.0}}], "lowest_form_over_the_lowest_state_of_Pt_here_eV": {"r²SCAN": 0.0, "PBEsol": 0.0, "RPBE": 0.0}}, {"defect": "Pt in place of Rh, with one Rh vacancy", "searched": {"PET-MAD": {"starts": 20, "forms": 4, "paths": 15}, "r²SCAN": {"forms": 5, "paths": 2, "further_tops_looked_at": 6}}, "forms": [{"form": "A", "Pt": {"neighbours_A": {"Rh": [2.66, 2.66, 2.66, 2.66, 2.69, 2.69, 2.73, 2.73, 2.73, 2.73, 2.77]}, "next_atom_beyond_those_A": 3.73, "Voronoi_volume_A3": 15.0, "from_the_nearest_Rh_site_A": 0.06, "Bader_charge_e": -0.31}, "emptiest_Rh_site_before_it_was_emptied": {"neighbours_A": {"Rh": [2.69, 2.69, 2.69, 2.69, 2.69, 2.69, 2.69, 2.69, 2.69, 2.69, 2.69, 2.69]}, "next_atom_beyond_those_A": 3.8, "Voronoi_volume_A3": 13.7}, "nearest_atom_to_that_site_now_A": 2.62, "Pt_to_that_A": 2.62, "over_the_lowest_form_eV": {"r²SCAN": 0.0}}, {"form": "B", "Pt": {"neighbours_A": {"Rh": [2.7, 2.7, 2.7, 2.7, 2.7, 2.71, 2.71, 2.71, 2.71, 2.71, 2.72, 2.72]}, "next_atom_beyond_those_A": 3.8, "Voronoi_volume_A3": 14.0, "from_the_nearest_Rh_site_A": 0.01, "Bader_charge_e": -0.32}, "emptiest_Rh_site_before_it_was_emptied": {"neighbours_A": {"Rh": [2.69, 2.69, 2.69, 2.69, 2.69, 2.69, 2.69, 2.69, 2.69, 2.69, 2.69, 2.69]}, "next_atom_beyond_those_A": 3.8, "Voronoi_volume_A3": 13.7}, "nearest_atom_to_that_site_now_A": 2.63, "Pt_to_that_A": 4.65, "over_the_lowest_form_eV": {"r²SCAN": 0.09}}, {"form": "C", "Pt": {"neighbours_A": {"Rh": [2.69, 2.69, 2.69, 2.7, 2.7, 2.7, 2.7, 2.7, 2.72, 2.72, 2.72, 2.72]}, "next_atom_beyond_those_A": 3.8, "Voronoi_volume_A3": 14.0, "from_the_nearest_Rh_site_A": 0.02, "Bader_charge_e": -0.33}, "emptiest_Rh_site_before_it_was_emptied": {"neighbours_A": {"Rh": [2.69, 2.69, 2.69, 2.69, 2.69, 2.69, 2.69, 2.69, 2.69, 2.69, 2.69, 2.69]}, "next_atom_beyond_those_A": 3.8, "Voronoi_volume_A3": 13.7}, "nearest_atom_to_that_site_now_A": 2.64, "Pt_to_that_A": 3.78, "over_the_lowest_form_eV": {"r²SCAN": 0.09}}], "lowest_form_over_the_lowest_state_of_Pt_here_eV": {"r²SCAN": 1.69, "PBEsol": 1.93, "RPBE": 1.59}, "main_hops": [{"hop": 1, "between_forms": ["A", "A"], "atoms_that_move_A": [["Pt", 2.56]], "Pt_at_the_top": {"neighbours_A": {"Rh": [2.49, 2.49, 2.49, 2.49, 2.9, 2.9, 2.9, 2.9]}, "next_atom_beyond_those_A": 3.54, "Voronoi_volume_A3": 17.4, "Bader_charge_e": -0.22}, "top_over_its_two_ends_eV": {"r²SCAN": [1.82, 1.82]}, "top_over_the_lowest_form_eV": {"r²SCAN": 1.82}}, {"hop": 2, "between_forms": ["A", "C"], "atoms_that_move_A": [["Rh", 2.61]], "Rh_at_the_top": {"neighbours_A": {"Rh": [2.46, 2.46, 2.47, 2.47, 2.87, 2.88, 2.94], "Pt": [2.91]}, "next_atom_beyond_those_A": 3.51, "Voronoi_volume_A3": 17.2, "Bader_charge_e": 0.1}, "top_over_its_two_ends_eV": {"r²SCAN": [1.91, 1.82]}, "top_over_the_lowest_form_eV": {"r²SCAN": 1.91}}], "lowest_route_in_any_direction": {"hops_in_a_repeat": 7, "repeat_A": 2.69, "highest_hop": 2, "migration_barrier_eV": {"r²SCAN": 1.91, "PBEsol": 2.05, "RPBE": 1.77}}}, {"defect": "Pt as an interstitial, or on a site beside an interstitial Rh atom", "not_calculated": "The learned potential put this defect's forms, and any routes that it found, over 1 eV above another's."}], "at_the_boundary": [{"defect": "Pt on a site", "searched": {"PET-MAD": {"starts": 27, "forms": 11}, "r²SCAN": {"forms": 2}}, "forms": [{"form": "A", "Pt": {"height_A": 0.04, "neighbours_A": {"Rh": [2.78, 2.78, 2.79, 2.79, 2.8, 2.8, 2.81, 2.83, 2.83, 2.85, 2.87, 2.89]}, "next_atom_beyond_those_A": 3.81, "Voronoi_volume_A3": 16.4, "from_the_nearest_Rh_site_A": 0.01, "Bader_charge_e": -0.35}, "over_the_lowest_form_eV": {"r²SCAN": 0.0}}], "lowest_form_over_the_lowest_state_of_Pt_here_eV": {"r²SCAN": 0.0, "PBEsol": 0.0, "RPBE": 0.0}}, {"defect": "Pt in place of Rh, with one Rh vacancy", "searched": {"PET-MAD": {"starts": 252, "forms": 227, "paths": 531}, "r²SCAN": {"forms": 25, "paths": 15, "further_tops_looked_at": 7}}, "forms": [{"form": "A", "Pt": {"height_A": 0.02, "neighbours_A": {"Rh": [2.74, 2.75, 2.75, 2.75, 2.76, 2.78, 2.78, 2.82, 2.84, 2.84, 2.89]}, "next_atom_beyond_those_A": 3.82, "Voronoi_volume_A3": 16.5, "from_the_nearest_Rh_site_A": 0.03, "Bader_charge_e": -0.37}, "emptiest_Rh_site_before_it_was_emptied": {"height_A": 1.15, "neighbours_A": {"Rh": [2.37, 2.58, 2.58, 2.6, 2.6, 2.65, 2.65, 2.78, 2.78, 2.85]}, "next_atom_beyond_those_A": 3.63, "Voronoi_volume_A3": 14.3}, "nearest_atom_to_that_site_now_A": 2.11, "Pt_to_that_A": 2.87, "over_the_lowest_form_eV": {"r²SCAN": 0.0}}, {"form": "B", "Pt": {"height_A": 0.01, "neighbours_A": {"Rh": [2.74, 2.75, 2.75, 2.77, 2.77, 2.77, 2.79, 2.8, 2.84, 2.85, 2.86]}, "next_atom_beyond_those_A": 3.79, "Voronoi_volume_A3": 16.6, "from_the_nearest_Rh_site_A": 0.03, "Bader_charge_e": -0.36}, "emptiest_Rh_site_before_it_was_emptied": {"height_A": 1.15, "neighbours_A": {"Rh": [2.37, 2.58, 2.58, 2.6, 2.6, 2.65, 2.65, 2.78, 2.78, 2.85]}, "next_atom_beyond_those_A": 3.63, "Voronoi_volume_A3": 14.3}, "nearest_atom_to_that_site_now_A": 2.11, "Pt_to_that_A": 2.76, "over_the_lowest_form_eV": {"r²SCAN": 0.02}}, {"form": "C", "Pt": {"height_A": 0.07, "neighbours_A": {"Rh": [2.73, 2.75, 2.75, 2.76, 2.79, 2.79, 2.8, 2.81, 2.82, 2.83, 2.84]}, "next_atom_beyond_those_A": 3.79, "Voronoi_volume_A3": 16.5, "from_the_nearest_Rh_site_A": 0.03, "Bader_charge_e": -0.36}, "emptiest_Rh_site_before_it_was_emptied": {"height_A": 1.22, "neighbours_A": {"Rh": [2.37, 2.59, 2.59, 2.6, 2.61, 2.64, 2.64, 2.79, 2.83, 2.83]}, "next_atom_beyond_those_A": 3.64, "Voronoi_volume_A3": 14.4}, "nearest_atom_to_that_site_now_A": 2.1, "Pt_to_that_A": 2.81, "over_the_lowest_form_eV": {"r²SCAN": 0.04}}, {"form": "D", "Pt": {"height_A": 1.8, "neighbours_A": {"Rh": [2.66, 2.66, 2.69, 2.69, 2.73, 2.73, 2.76, 2.79, 2.79, 2.8]}, "next_atom_beyond_those_A": 3.53, "Voronoi_volume_A3": 16.3, "from_the_nearest_Rh_site_A": 0.09, "Bader_charge_e": -0.31}, "emptiest_Rh_site_before_it_was_emptied": {"height_A": 1.22, "neighbours_A": {"Rh": [2.37, 2.59, 2.59, 2.6, 2.61, 2.64, 2.64, 2.79, 2.83, 2.83]}, "next_atom_beyond_those_A": 3.64, "Voronoi_volume_A3": 14.4}, "nearest_atom_to_that_site_now_A": 2.1, "Pt_to_that_A": 2.55, "over_the_lowest_form_eV": {"r²SCAN": 0.13}}, {"form": "E", "Pt": {"height_A": 1.78, "neighbours_A": {"Rh": [2.65, 2.65, 2.67, 2.7, 2.72, 2.72, 2.78, 2.8, 2.81, 2.81]}, "next_atom_beyond_those_A": 3.51, "Voronoi_volume_A3": 16.6, "from_the_nearest_Rh_site_A": 0.11, "Bader_charge_e": -0.3}, "emptiest_Rh_site_before_it_was_emptied": {"height_A": 1.22, "neighbours_A": {"Rh": [2.37, 2.59, 2.59, 2.6, 2.61, 2.64, 2.64, 2.79, 2.83, 2.83]}, "next_atom_beyond_those_A": 3.64, "Voronoi_volume_A3": 14.4}, "nearest_atom_to_that_site_now_A": 2.09, "Pt_to_that_A": 2.56, "over_the_lowest_form_eV": {"r²SCAN": 0.15}}, {"form": "F", "Pt": {"height_A": 1.22, "neighbours_A": {"Rh": [2.41, 2.6, 2.62, 2.62, 2.65, 2.66, 2.67, 2.78, 2.82, 2.84]}, "next_atom_beyond_those_A": 3.63, "Voronoi_volume_A3": 14.7, "from_the_nearest_Rh_site_A": 0.02, "Bader_charge_e": -0.32}, "emptiest_Rh_site_before_it_was_emptied": {"height_A": 1.22, "neighbours_A": {"Rh": [2.37, 2.59, 2.59, 2.6, 2.61, 2.64, 2.64, 2.79, 2.83, 2.83]}, "next_atom_beyond_those_A": 3.64, "Voronoi_volume_A3": 14.4}, "nearest_atom_to_that_site_now_A": 2.09, "Pt_to_that_A": 4.64, "over_the_lowest_form_eV": {"r²SCAN": 0.32}}, {"form": "G", "Pt": {"height_A": 1.21, "neighbours_A": {"Rh": [2.41, 2.61, 2.62, 2.62, 2.65, 2.65, 2.65, 2.77, 2.83, 2.86]}, "next_atom_beyond_those_A": 3.65, "Voronoi_volume_A3": 14.7, "from_the_nearest_Rh_site_A": 0.05, "Bader_charge_e": -0.32}, "emptiest_Rh_site_before_it_was_emptied": {"height_A": 1.15, "neighbours_A": {"Rh": [2.37, 2.58, 2.58, 2.6, 2.6, 2.65, 2.65, 2.78, 2.78, 2.85]}, "next_atom_beyond_those_A": 3.63, "Voronoi_volume_A3": 14.3}, "nearest_atom_to_that_site_now_A": 2.09, "Pt_to_that_A": 4.48, "over_the_lowest_form_eV": {"r²SCAN": 0.34}}, {"form": "H", "Pt": {"height_A": 1.25, "neighbours_A": {"Rh": [2.42, 2.58, 2.59, 2.64, 2.65, 2.68, 2.78, 2.82, 2.91]}, "next_atom_beyond_those_A": 3.64, "Voronoi_volume_A3": 16.7, "from_the_nearest_Rh_site_A": 0.08, "Bader_charge_e": -0.3}, "emptiest_Rh_site_before_it_was_emptied": {"height_A": 1.87, "neighbours_A": {"Rh": [2.61, 2.64, 2.64, 2.7, 2.71, 2.71, 2.73, 2.74, 2.74, 2.76, 2.76]}, "next_atom_beyond_those_A": 3.66, "Voronoi_volume_A3": 15.0}, "nearest_atom_to_that_site_now_A": 2.46, "Pt_to_that_A": 2.57, "over_the_lowest_form_eV": {"r²SCAN": 0.82}}, {"form": "I", "Pt": {"height_A": 1.19, "neighbours_A": {"Rh": [2.42, 2.62, 2.63, 2.64, 2.65, 2.66, 2.67, 2.75, 2.84, 2.86]}, "next_atom_beyond_those_A": 3.68, "Voronoi_volume_A3": 14.9, "from_the_nearest_Rh_site_A": 0.09, "Bader_charge_e": -0.32}, "emptiest_Rh_site_before_it_was_emptied": {"height_A": 1.79, "neighbours_A": {"Rh": [2.6, 2.65, 2.65, 2.71, 2.71, 2.71, 2.73, 2.74, 2.74, 2.77, 2.77]}, "next_atom_beyond_those_A": 3.66, "Voronoi_volume_A3": 15.0}, "nearest_atom_to_that_site_now_A": 2.41, "Pt_to_that_A": 3.87, "over_the_lowest_form_eV": {"r²SCAN": 0.83}}], "lowest_form_over_the_lowest_state_of_Pt_here_eV": {"r²SCAN": 1.14, "PBEsol": 1.24, "RPBE": 1.03}, "main_hops": [{"hop": 1, "between_forms": ["E", "H"], "atoms_that_move_A": [["Pt", 2.49]], "Pt_at_the_top": {"height_A": 1.2, "neighbours_A": {"Rh": [2.46, 2.53, 2.57, 2.61, 2.81, 2.82]}, "next_atom_beyond_those_A": 3.16, "Voronoi_volume_A3": 18.1, "Bader_charge_e": -0.27}, "top_over_its_two_ends_eV": {"r²SCAN": [0.9, 0.24]}, "top_over_the_lowest_form_eV": {"r²SCAN": 1.05}}, {"hop": 2, "between_forms": ["H", "one that isn't listed"], "atoms_that_move_A": [["Rh", 2.61]], "Rh_at_the_top": {"height_A": 1.2, "neighbours_A": {"Rh": [2.42, 2.51, 2.56, 2.6, 2.83, 2.84], "Pt": [2.92]}, "next_atom_beyond_those_A": 3.14, "Voronoi_volume_A3": 17.5, "Bader_charge_e": 0.06}, "top_over_the_lowest_form_eV": {"r²SCAN": 1.15}}, {"hop": 3, "between_forms": ["I", "one that isn't listed"], "atoms_that_move_A": [["Rh", 2.6]], "Rh_at_the_top": {"height_A": 1.2, "neighbours_A": {"Pt": [2.46], "Rh": [2.48, 2.5, 2.62, 2.75, 2.8]}, "next_atom_beyond_those_A": 3.1, "Voronoi_volume_A3": 17.7, "Bader_charge_e": 0.08}, "top_over_the_lowest_form_eV": {"r²SCAN": 1.2}}, {"hop": 4, "between_forms": ["one that isn't listed", "one that isn't listed"], "atoms_that_move_A": [["Rh", 2.61], ["Rh", 2.54]], "Rh_at_the_top": {"height_A": 1.1, "neighbours_A": {"Rh": [2.46, 2.46, 2.49, 2.57, 2.64, 2.7, 2.84, 2.98]}, "next_atom_beyond_those_A": 3.24, "Voronoi_volume_A3": 15.6, "Bader_charge_e": 0.02}, "top_over_the_lowest_form_eV": {"r²SCAN": 1.22}}, {"hop": 5, "between_forms": ["I", "G"], "atoms_that_move_A": [["Rh", 2.61]], "Rh_at_the_top": {"height_A": 1.14, "neighbours_A": {"Rh": [2.42, 2.51, 2.53, 2.6, 2.77, 2.77]}, "next_atom_beyond_those_A": 3.17, "Voronoi_volume_A3": 17.7, "Bader_charge_e": 0.04}, "top_over_its_two_ends_eV": {"r²SCAN": [0.42, 0.9]}, "top_over_the_lowest_form_eV": {"r²SCAN": 1.24}}, {"hop": 6, "between_forms": ["one that isn't listed", "E"], "atoms_that_move_A": [["Rh", 2.62], ["Rh", 2.59]], "Rh_at_the_top": {"height_A": 1.16, "neighbours_A": {"Rh": [2.46, 2.48, 2.5, 2.6, 2.63, 2.72, 2.74], "Pt": [3.01]}, "next_atom_beyond_those_A": 3.17, "Voronoi_volume_A3": 15.6, "Bader_charge_e": 0.03}, "top_over_the_lowest_form_eV": {"r²SCAN": 1.26}}, {"hop": 7, "between_forms": ["D", "F"], "atoms_that_move_A": [["Rh", 2.62], ["Pt", 2.56]], "Pt_at_the_top": {"height_A": 1.44, "neighbours_A": {"Rh": [2.5, 2.51, 2.56, 2.58, 2.63, 2.67]}, "next_atom_beyond_those_A": 2.94, "Voronoi_volume_A3": 16.4, "Bader_charge_e": -0.28}, "top_over_its_two_ends_eV": {"r²SCAN": [1.15, 0.96]}, "top_over_the_lowest_form_eV": {"r²SCAN": 1.28}}], "lowest_route_along_[001]": {"hops_in_a_repeat": 14, "repeat_A": {"[001]": 3.8, "[1-20]": 0.0}, "highest_hop": 5, "migration_barrier_eV": {"r²SCAN": 1.24, "PBEsol": 1.31, "RPBE": 1.11}}, "lowest_route_along_[1-20]": {"hops_in_a_repeat": 11, "repeat_A": {"[001]": 1.9, "[1-20]": 4.25}, "highest_hop": 7, "migration_barrier_eV": {"r²SCAN": 1.28, "PBEsol": 1.35, "RPBE": 1.16}}}, {"defect": "Pt as an interstitial, or on a site beside an interstitial Rh atom", "searched": {"PET-MAD": {"starts": 160, "forms": 38, "paths": 527}, "r²SCAN": {"forms": 8, "paths": 7, "further_tops_looked_at": 6}}, "forms": [{"form": "A", "Pt": {"height_A": 0.03, "neighbours_A": {"Rh": [2.74, 2.76, 2.78, 2.78, 2.79, 2.79, 2.8, 2.82, 2.85, 2.87, 2.91, 2.98]}, "next_atom_beyond_those_A": 3.73, "Voronoi_volume_A3": 16.4, "from_the_nearest_Rh_site_A": 0.03, "Bader_charge_e": -0.33}, "Rh_atom_farthest_off_a_site": {"height_A": 0.08, "neighbours_A": {"Rh": [2.36, 2.38, 2.49, 2.49, 2.5, 2.51, 2.58, 2.69, 2.7]}, "next_atom_beyond_those_A": 3.08, "Voronoi_volume_A3": 12.5, "from_the_nearest_Rh_site_A": 2.07}, "Pt_to_that_A": 4.54, "host_atoms_well_off_their_sites": 1, "over_the_lowest_form_eV": {"r²SCAN": 0.0}}, {"form": "B", "Pt": {"height_A": 0.06, "neighbours_A": {"Rh": [2.72, 2.74, 2.78, 2.78, 2.81, 2.82, 2.85, 2.86, 2.92, 2.92, 2.97, 2.99, 3.03]}, "next_atom_beyond_those_A": 3.73, "Voronoi_volume_A3": 16.5, "from_the_nearest_Rh_site_A": 0.08, "Bader_charge_e": -0.33}, "Rh_atom_farthest_off_a_site": {"height_A": 0.08, "neighbours_A": {"Rh": [2.37, 2.38, 2.49, 2.49, 2.51, 2.51, 2.57, 2.7], "Pt": [2.72]}, "next_atom_beyond_those_A": 3.09, "Voronoi_volume_A3": 12.6, "from_the_nearest_Rh_site_A": 2.07}, "Pt_to_that_A": 2.72, "host_atoms_well_off_their_sites": 1, "over_the_lowest_form_eV": {"r²SCAN": 0.0}}, {"form": "C", "Pt": {"height_A": 0.01, "neighbours_A": {"Rh": [2.61, 2.68, 2.72, 2.77, 2.77, 2.77, 2.77, 2.91, 2.95, 2.95, 2.97, 3.07, 3.07]}, "next_atom_beyond_those_A": 3.83, "Voronoi_volume_A3": 16.0, "from_the_nearest_Rh_site_A": 0.19, "Bader_charge_e": -0.33}, "Rh_atom_farthest_off_a_site": {"height_A": 0.06, "neighbours_A": {"Rh": [2.37, 2.37, 2.49, 2.5, 2.51, 2.51, 2.69, 2.69], "Pt": [2.61]}, "next_atom_beyond_those_A": 3.12, "Voronoi_volume_A3": 12.6, "from_the_nearest_Rh_site_A": 2.07}, "Pt_to_that_A": 2.61, "host_atoms_well_off_their_sites": 1, "over_the_lowest_form_eV": {"r²SCAN": 0.04}}, {"form": "D", "Pt": {"height_A": 1.19, "neighbours_A": {"Rh": [2.49, 2.53, 2.56, 2.62, 2.62, 2.64, 2.68, 2.75, 2.85, 2.94, 2.95]}, "next_atom_beyond_those_A": 3.62, "Voronoi_volume_A3": 14.3, "from_the_nearest_Rh_site_A": 0.13, "Bader_charge_e": -0.32}, "Rh_atom_farthest_off_a_site": {"height_A": 0.07, "neighbours_A": {"Rh": [2.37, 2.37, 2.48, 2.5, 2.5, 2.59, 2.69, 2.71], "Pt": [2.53]}, "next_atom_beyond_those_A": 3.11, "Voronoi_volume_A3": 12.6, "from_the_nearest_Rh_site_A": 2.07}, "Pt_to_that_A": 2.53, "host_atoms_well_off_their_sites": 1, "over_the_lowest_form_eV": {"r²SCAN": 0.27}}, {"form": "E", "Pt": {"height_A": 0.09, "neighbours_A": {"Rh": [2.41, 2.42, 2.52, 2.52, 2.54, 2.54, 2.62, 2.73, 2.73]}, "next_atom_beyond_those_A": 3.05, "Voronoi_volume_A3": 13.0, "from_the_nearest_Rh_site_A": 2.06, "Bader_charge_e": -0.36}, "over_the_lowest_form_eV": {"r²SCAN": 0.47}}], "lowest_form_over_the_lowest_state_of_Pt_here_eV": {"r²SCAN": 1.24, "PBEsol": 1.29, "RPBE": 1.1}, "main_hops": [{"hop": 1, "between_forms": ["D", "E"], "atoms_that_move_A": [["Rh", 2.39], ["Pt", 2.34]], "Pt_at_the_top": {"height_A": 0.43, "neighbours_A": {"Rh": [2.41, 2.45, 2.53, 2.6, 2.61, 2.66, 2.7, 2.77, 3.02]}, "next_atom_beyond_those_A": 3.24, "Voronoi_volume_A3": 14.6, "Bader_charge_e": -0.31}, "top_over_its_two_ends_eV": {"r²SCAN": [0.91, 0.7]}, "top_over_the_lowest_form_eV": {"r²SCAN": 1.18}}, {"hop": 2, "between_forms": ["D", "D"], "atoms_that_move_A": [["Rh", 2.63], ["Rh", 2.63]], "Rh_at_the_top": {"height_A": 0.05, "neighbours_A": {"Rh": [2.32, 2.34, 2.34, 2.59, 2.59, 2.62, 2.78], "Pt": [2.77]}, "next_atom_beyond_those_A": 3.35, "Voronoi_volume_A3": 14.0, "Bader_charge_e": 0.01}, "top_over_its_two_ends_eV": {"r²SCAN": [0.94, 0.94]}, "top_over_the_lowest_form_eV": {"r²SCAN": 1.21}}, {"hop": 3, "between_forms": ["B", "E"], "atoms_that_move_A": [["Rh", 2.63], ["Pt", 2.63]], "Pt_at_the_top": {"height_A": 0.04, "neighbours_A": {"Rh": [2.38, 2.38, 2.39, 2.6, 2.61, 2.64, 2.77, 2.78]}, "next_atom_beyond_those_A": 3.36, "Voronoi_volume_A3": 14.5, "Bader_charge_e": -0.29}, "top_over_its_two_ends_eV": {"r²SCAN": [1.49, 1.02]}, "top_over_the_lowest_form_eV": {"r²SCAN": 1.5}}, {"hop": 4, "between_forms": ["B", "E"], "atoms_that_move_A": [["Rh", 2.51], ["Pt", 2.37]], "Pt_at_the_top": {"height_A": 0.06, "neighbours_A": {"Rh": [2.41, 2.46, 2.46, 2.54, 2.55, 2.76, 2.76, 2.76, 2.8]}, "next_atom_beyond_those_A": 3.38, "Voronoi_volume_A3": 14.5, "Bader_charge_e": -0.29}, "top_over_its_two_ends_eV": {"r²SCAN": [1.55, 1.08]}, "top_over_the_lowest_form_eV": {"r²SCAN": 1.55}}], "lowest_route_along_[001]": {"hops_in_a_repeat": 3, "repeat_A": {"[001]": 3.8, "[1-20]": 0.0}, "highest_hop": 2, "migration_barrier_eV": {"r²SCAN": 1.21, "PBEsol": 1.38, "RPBE": 1.11}}, "lowest_route_along_[1-20]": {"hops_in_a_repeat": 2, "repeat_A": {"[001]": 1.9, "[1-20]": 4.25}, "highest_hop": 4, "migration_barrier_eV": {"r²SCAN": 1.55, "PBEsol": 1.69, "RPBE": 1.39}}}], "result": {"in the perfect crystal": {"carried_in_r²SCAN_by": "Pt in place of Rh, with one Rh vacancy", "activation_energy_eV": {"r²SCAN": 3.6, "PBEsol": 3.98, "RPBE": 3.35}}, "along [001]": {"carried_in_r²SCAN_by": "Pt in place of Rh, with one Rh vacancy", "activation_energy_eV": {"r²SCAN": 2.38, "PBEsol": 2.56, "RPBE": 2.14}}, "along [1-20]": {"carried_in_r²SCAN_by": "Pt in place of Rh, with one Rh vacancy", "activation_energy_eV": {"r²SCAN": 2.42, "PBEsol": 2.59, "RPBE": 2.19}}, "segregation_energy_eV_negative_if_bound": {"r²SCAN": -0.29, "PBEsol": -0.28, "RPBE": -0.25}, "easiest_top_over_the_lowest_state_in_the_perfect_crystal_eV": {"r²SCAN": 2.1, "PBEsol": 2.27, "RPBE": 1.9}, "easiest_direction_less_the_perfect_crystal_eV": {"r²SCAN": -1.22, "PBEsol": -1.42, "RPBE": -1.21}, "agreement": "The methods agree on the sign. In r²SCAN, PBEsol and RPBE the activation energy is lower along the boundary. They span 0.21 eV, or 15% of the largest.", "with_the_segregation_energy_counted": {"about": "That difference plus the segregation energy is the change in the activation energy of the flux of Pt, while it's dilute and in equilibrium with the perfect crystal. A strongly bound one soon fills its sites, and then gains less.", "easiest_direction_less_the_perfect_crystal_eV": {"r²SCAN": -1.51, "PBEsol": -1.71, "RPBE": -1.46}, "agreement": "The methods agree on the sign. In r²SCAN, PBEsol and RPBE that flux has a lower activation energy along the boundary. They span 0.25 eV, or 15% of the largest."}, "log10_rates": {"about": "The common logarithm of (kT/h) exp(−E/kT), per second, with that activation energy as E. The prefactor is assumed, and entropies and correlation are left out, so it may be off by a few powers of ten.", "at_100_C": {"easiest direction": {"r²SCAN": -19.3, "PBEsol": -21.7, "RPBE": -16.0, "spread": 5.7}, "perfect crystal": {"r²SCAN": -35.7, "PBEsol": -40.9, "RPBE": -32.4, "spread": 8.5}}, "at_400_C": {"easiest direction": {"r²SCAN": -4.7, "PBEsol": -6.0, "RPBE": -2.9, "spread": 3.1}, "perfect crystal": {"r²SCAN": -13.8, "PBEsol": -16.7, "RPBE": -11.9, "spread": 4.8}}}}, "structures": {"of": "Pt in place of Rh, with one Rh vacancy, at the boundary, relaxed in r²SCAN", "cell_A": [[9.5016, -4.2492, 0.0], [0.0, 8.4984, 0.0], [0.0, 0.0, 26.248]], "boundary_at_z_A": 13.12, "symbols": "Rh Rh Rh Rh Rh Rh Rh Rh Rh Rh Rh Rh Rh Rh Rh Rh Rh Rh Rh Rh Rh Rh Rh Rh Rh Rh Rh Rh Rh Rh Rh Rh Rh Rh Rh Rh Rh Rh Rh Rh Rh Rh Rh Rh Rh Rh Rh Rh Rh Rh Rh Rh Rh Rh Rh Rh Rh Rh Rh Rh Rh Rh Rh Rh Rh Rh Rh Rh Rh Rh Rh Rh Rh Rh Rh Rh Rh Rh Rh Rh Rh Rh Rh Rh Rh Rh Rh Rh Rh Rh Rh Rh Rh Rh Rh Rh Rh Rh Rh Rh Rh Rh Rh Rh Rh Rh Rh Rh Rh Rh Rh Rh Rh Rh Rh Rh Rh Rh Rh Rh Rh Rh Rh Rh Rh Rh Rh Rh Rh Rh Rh Rh Rh Rh Rh Rh Rh Rh Rh Rh Rh Rh Rh Rh Rh Rh Rh Rh Pt", "lowest_form_A": [[0.95, 2.61, 1.15], [2.85, 0.88, 1.79], [2.85, 0.83, 24.38], [0.95, 2.54, 25.02], [0.95, 0.02, 26.21], [4.75, 2.61, 1.15], [6.65, 0.88, 1.79], [6.65, 0.83, 24.38], [4.75, 2.54, 25.02], [4.75, 0.02, 26.21], [2.85, 6.86, 1.15], [4.75, 5.13, 1.79], [4.75, 5.08, 24.38], [2.85, 6.79, 25.02], [2.85, 4.27, 26.21], [8.55, 2.61, 1.15], [10.45, 0.88, 1.79], [10.45, 0.83, 24.38], [8.55, 2.54, 25.02], [8.55, 0.02, 26.21], [6.65, 6.86, 1.15], [8.55, 5.13, 1.79], [8.55, 5.08, 24.38], [6.65, 6.79, 25.02], [6.65, 4.27, 26.21], [-0.95, 3.43, 2.71], [0.95, 1.71, 3.59], [2.85, 0.03, 4.39], [-0.95, 2.57, 5.27], [0.95, 0.88, 6.15], [0.95, 3.43, 6.97], [2.85, 1.74, 7.83], [0.95, 0.05, 8.7], [0.95, 2.59, 9.56], [2.82, 0.89, 10.42], [-0.95, 3.43, 11.3], [0.95, 1.69, 12.16], [-0.95, 3.36, 14.89], [2.79, 0.84, 15.73], [0.95, 2.54, 16.6], [-0.95, 4.22, 17.47], [2.84, 1.69, 18.33], [0.95, 3.38, 19.21], [0.95, 0.82, 20.01], [-0.95, 2.52, 20.9], [0.95, 4.21, 21.76], [0.95, 1.65, 22.58], [-0.95, 3.38, 23.46], [2.85, 3.43, 2.7], [4.75, 1.71, 3.59], [6.65, 0.03, 4.39], [2.85, 2.57, 5.27], [4.75, 0.88, 6.14], [4.75, 3.44, 6.94], [6.65, 1.75, 7.81], [4.74, 0.05, 8.69], [4.75, 2.61, 9.48], [6.65, 0.88, 10.36], [2.85, 3.43, 11.3], [4.76, 1.72, 11.91], [4.77, 4.24, 13.09], [4.74, 1.64, 14.27], [2.85, 3.36, 14.89], [6.65, 0.82, 15.8], [4.75, 2.54, 16.68], [2.85, 4.22, 17.47], [6.65, 1.69, 18.36], [4.76, 3.38, 19.22], [4.75, 0.82, 20.02], [2.85, 2.52, 20.9], [4.75, 4.22, 21.78], [4.75, 1.66, 22.58], [2.85, 3.38, 23.46], [0.95, 7.68, 2.7], [2.85, 5.96, 3.59], [4.75, 4.28, 4.39], [0.95, 6.82, 5.26], [2.85, 5.13, 6.15], [2.85, 7.69, 6.93], [4.75, 6.0, 7.81], [2.85, 4.29, 8.7], [2.84, 6.86, 9.48], [4.75, 5.14, 10.36], [0.95, 7.7, 11.31], [2.86, 5.98, 11.91], [2.86, 8.48, 13.09], [2.86, 5.91, 14.27], [0.95, 7.66, 14.89], [4.75, 5.07, 15.8], [2.84, 6.81, 16.69], [0.95, 8.5, 17.45], [4.75, 5.94, 18.36], [2.85, 7.63, 19.23], [2.85, 5.07, 20.02], [0.95, 6.77, 20.9], [2.85, 8.47, 21.78], [2.85, 5.9, 22.58], [0.95, 7.63, 23.47], [6.65, 3.43, 2.7], [8.55, 1.71, 3.59], [10.45, 0.02, 4.4], [6.65, 2.58, 5.26], [8.55, 0.88, 6.15], [8.55, 3.44, 6.93], [10.45, 1.75, 7.82], [8.55, 0.04, 8.7], [8.56, 2.62, 9.48], [10.45, 0.89, 10.36], [6.65, 3.43, 11.27], [8.54, 1.73, 11.91], [8.55, 4.23, 13.09], [8.54, 1.66, 14.27], [6.66, 3.38, 14.9], [10.45, 0.83, 15.8], [8.56, 2.56, 16.69], [6.66, 4.24, 17.48], [10.45, 1.69, 18.35], [8.55, 3.38, 19.23], [8.55, 0.82, 20.02], [6.65, 2.52, 20.91], [8.55, 4.22, 21.78], [8.55, 1.65, 22.58], [6.65, 3.38, 23.47], [4.75, 7.68, 2.7], [6.65, 5.96, 3.59], [8.55, 4.28, 4.39], [4.75, 6.82, 5.26], [6.65, 5.13, 6.14], [6.65, 7.69, 6.94], [8.56, 5.99, 7.83], [6.66, 4.3, 8.69], [6.65, 6.86, 9.48], [8.58, 5.14, 10.43], [4.75, 7.68, 11.27], [6.64, 5.97, 11.91], [6.63, 8.49, 13.09], [6.66, 5.89, 14.27], [4.74, 7.63, 14.9], [8.61, 5.09, 15.73], [6.65, 6.79, 16.68], [4.74, 8.49, 17.48], [8.56, 5.94, 18.33], [6.64, 7.63, 19.22], [6.66, 5.07, 20.02], [4.75, 6.77, 20.91], [6.65, 8.47, 21.78], [6.65, 5.9, 22.58], [4.75, 7.63, 23.47], [0.95, 4.26, 13.11]], "top_of_the_easiest_route_A": [[0.95, 2.61, 1.15], [2.85, 0.88, 1.79], [2.85, 0.83, 24.38], [0.95, 2.54, 25.02], [0.95, 0.02, 26.21], [4.75, 2.61, 1.15], [6.65, 0.88, 1.79], [6.65, 0.83, 24.38], [4.75, 2.54, 25.02], [4.75, 0.02, 26.21], [2.85, 6.86, 1.15], [4.75, 5.13, 1.79], [4.75, 5.08, 24.38], [2.85, 6.79, 25.02], [2.85, 4.27, 26.21], [8.55, 2.61, 1.15], [10.45, 0.88, 1.79], [10.45, 0.83, 24.38], [8.55, 2.54, 25.02], [8.55, 0.02, 26.21], [6.65, 6.86, 1.15], [8.55, 5.13, 1.79], [8.55, 5.08, 24.38], [6.65, 6.79, 25.02], [6.65, 4.27, 26.21], [-0.96, 3.44, 2.7], [0.94, 1.72, 3.58], [2.84, 0.03, 4.39], [-0.97, 2.58, 5.26], [0.93, 0.89, 6.14], [0.93, 3.45, 6.92], [2.83, 1.76, 7.8], [0.91, 0.06, 8.68], [0.92, 2.63, 9.46], [2.83, 0.9, 10.33], [-1.0, 3.46, 11.3], [0.98, 4.26, 13.12], [0.9, 1.67, 14.35], [2.87, 0.81, 15.79], [0.97, 2.55, 16.72], [-0.92, 4.21, 17.48], [2.87, 1.67, 18.37], [0.98, 3.38, 19.24], [0.97, 0.81, 20.03], [-0.94, 2.51, 20.91], [0.96, 4.21, 21.79], [0.96, 1.65, 22.58], [-0.94, 3.38, 23.47], [2.85, 3.44, 2.69], [4.74, 1.72, 3.58], [6.64, 0.03, 4.39], [2.84, 2.58, 5.25], [4.74, 0.89, 6.14], [4.74, 3.45, 6.92], [6.63, 1.76, 7.8], [4.73, 0.05, 8.68], [4.73, 2.63, 9.46], [6.63, 0.9, 10.36], [2.84, 3.46, 11.24], [4.7, 1.73, 11.89], [4.72, 4.21, 13.07], [4.77, 1.67, 14.27], [2.86, 3.37, 14.92], [6.69, 0.78, 15.78], [4.78, 2.53, 16.69], [2.9, 4.22, 17.49], [6.67, 1.66, 18.35], [4.77, 3.37, 19.25], [4.76, 0.81, 20.02], [2.86, 2.51, 20.92], [4.76, 4.21, 21.79], [4.76, 1.65, 22.58], [2.86, 3.38, 23.47], [0.95, 7.68, 2.7], [2.84, 5.97, 3.58], [4.74, 4.28, 4.38], [0.93, 6.83, 5.26], [2.84, 5.14, 6.13], [2.83, 7.7, 6.92], [4.73, 6.0, 7.81], [2.82, 4.31, 8.66], [2.82, 6.87, 9.47], [4.71, 5.14, 10.38], [0.92, 7.69, 11.28], [2.8, 5.99, 11.92], [2.83, 8.53, 13.11], [2.88, 5.88, 14.28], [0.95, 7.61, 14.9], [4.84, 5.08, 15.72], [2.88, 6.78, 16.68], [0.98, 8.46, 17.5], [4.77, 5.92, 18.35], [2.87, 7.61, 19.24], [2.87, 5.06, 20.03], [0.97, 6.76, 20.92], [2.86, 8.46, 21.79], [2.86, 5.9, 22.58], [0.95, 7.62, 23.47], [6.65, 3.44, 2.7], [8.54, 1.72, 3.58], [10.44, 0.03, 4.38], [6.64, 2.58, 5.25], [8.53, 0.89, 6.14], [8.53, 3.45, 6.92], [10.43, 1.76, 7.8], [8.52, 0.05, 8.69], [8.53, 2.62, 9.47], [10.42, 0.91, 10.36], [6.62, 3.45, 11.29], [8.52, 1.76, 11.94], [8.53, 4.3, 13.12], [8.6, 1.5, 14.31], [6.7, 3.41, 14.88], [10.46, 0.78, 15.81], [8.57, 2.52, 16.67], [6.66, 4.21, 17.48], [10.48, 1.67, 18.36], [8.57, 3.36, 19.24], [8.57, 0.81, 20.03], [6.66, 2.51, 20.91], [8.56, 4.22, 21.78], [8.56, 1.65, 22.57], [6.66, 3.37, 23.47], [4.75, 7.68, 2.7], [6.64, 5.97, 3.58], [8.54, 4.28, 4.38], [4.74, 6.83, 5.26], [6.63, 5.14, 6.14], [6.63, 7.69, 6.95], [8.52, 6.01, 7.82], [6.63, 4.31, 8.68], [6.61, 6.86, 9.53], [8.49, 5.15, 10.37], [4.7, 7.69, 11.29], [6.58, 5.95, 12.01], [6.62, 8.67, 13.02], [7.28, 6.48, 14.27], [4.82, 7.6, 14.85], [8.56, 5.04, 15.87], [6.68, 6.78, 16.71], [4.76, 8.45, 17.48], [8.57, 5.92, 18.37], [6.67, 7.62, 19.23], [6.67, 5.06, 20.02], [4.76, 6.76, 20.91], [6.66, 8.46, 21.78], [6.66, 5.9, 22.58], [4.76, 7.62, 23.47], [0.93, 1.77, 11.93]]}, "run_times": ["search for forms and paths on the learned potential PET-MAD, 29 runs (107 to 151 atoms): 2 to 2,463 s each on 8 vCPUs (AMD EPYC, AMD EPYC 9755, Intel Xeon).", "search for forms and paths on the learned potential PET-MAD, 3 runs (149 to 151 atoms): 32 to 4,990 s each on 16 vCPUs (AMD EPYC, AMD EPYC 9755).", "force constants on the learned potential PET-MAD, from which DFT's optimiser starts, 26 runs (149 to 151 atoms): 46 to 196 s each on 8 vCPUs (AMD EPYC, AMD EPYC 9755, Intel Xeon).", "r²SCAN relaxations of forms, paths and saddles in the DFT code, 31 runs (149 to 151 atoms): 13 to 121 s each on one H100.", "r²SCAN single point, with a search for lower electronic states, in the DFT code, 33 runs (107 to 151 atoms): 42 to 99 s each on one H100.", "PBEsol stresses of the perfect crystal, for its lattice, in the DFT code (1 atoms): 6 s on 16 vCPUs (AMD EPYC).", "PBEsol single point, with a search for lower electronic states, in the DFT code, 13 runs (149 to 151 atoms): 26 to 39 s each on one H100.", "RPBE stresses of the perfect crystal, for its lattice, in the DFT code (1 atoms): 5 s on 16 vCPUs (AMD EPYC).", "RPBE single point, with a search for lower electronic states, in the DFT code, 13 runs (149 to 151 atoms): 27 to 40 s each on one H100.", "PBEsol single point, with a search for lower electronic states, in the DFT code (150 atoms): 33 s on one H200.", "RPBE single point, with a search for lower electronic states, in the DFT code (150 atoms): 27 s on one H200.", "r²SCAN relaxations of forms, paths and saddles in the DFT code, 9 runs (107 to 108 atoms): 413 to 934 s each on 8 vCPUs (AMD EPYC 9755).", "PBEsol single point, with a search for lower electronic states, in the DFT code, 4 runs (107 to 108 atoms): 139 to 524 s each on 8 vCPUs (AMD EPYC, AMD EPYC 9755, Intel Xeon).", "RPBE single point, with a search for lower electronic states, in the DFT code, 4 runs (107 to 108 atoms): 259 to 437 s each on 8 vCPUs (AMD EPYC, AMD EPYC 9755).", "r²SCAN single point, with a search for lower electronic states, in the DFT code (108 atoms): 765 s on 16 vCPUs (Intel Xeon)."]}